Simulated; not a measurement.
{"formula": "VMn4Co10Si5", "space_group": "R-3m", "property": "magnetocrystalline anisotropy and orbital moments", "method": {"name": "r²SCAN with spin–orbit coupling, in the projected form, by second variation, summed by tetrahedra", "program": "dft", "known_error": "On 20 ferromagnetic metals in our tests, given their measured structures and orders, it had the measured easy direction for 16 and the anisotropy constant within a factor of two for 10, but another order can reverse its sign. r²SCAN has no unique form for spins that can tilt. On 60 random magnets with small cells, in the DFT code but with smearing, older PAW data and coarser k-meshes, the spin–orbit part in its multicollinear form, which we trust less, differed from the projected form's by a median of 21%, and had the other sign for 6. In the projected form, second variation came within 10% of self-consistent runs for 56 of the 58 of those that had both."}, "notes": ["The anisotropy is for 0 K, and includes the dipolar energy. We haven't tested the orbital moments against measurements.", "An element's sites are numbered as they come in the structure.", "The remaining notes are on the crystal's structure and ground state.", "r²SCAN can give a metal moments that are too large, or that the real one lacks, and can choose the wrong order."], "values": {"anisotropy_constant_MJ_per_m3": -0.065, "anisotropy_energy_meV_per_magnetic_atom": -0.0064, "easy_plane_at_right_angles_to": "c", "direction_is_clear_of_the_k_point_error": true, "field_that_turns_it_out_of_the_plane_T": 0.13, "spin_magnetisation_T": 1.22, "orbital_moments_μB": {"spins along c": {"V": 0.009, "Mn1": 0.015, "Mn2": 0.015, "Co1": 0.025, "Co2": 0.023, "Co3": 0.026, "Co4": 0.021, "Co5": 0.025}, "spins along a": {"V": 0.008, "Mn1": 0.015, "Mn2": 0.014, "Co1": 0.022, "Co2": 0.023, "Co3": 0.028, "Co4": 0.022, "Co5": 0.024}}}, "structure": {"cell": {"a": 3.961, "c": 48.437}, "sites": [["V", "3a", 0, 0, 0], ["Mn", "6c", 0, 0, 0.1999], ["Mn", "6c", 0, 0, 0.4002], ["Co", "6c", 0, 0, 0.0493], ["Co", "6c", 0, 0, 0.15], ["Co", "6c", 0, 0, 0.2501], ["Co", "6c", 0, 0, 0.3494], ["Co", "6c", 0, 0, 0.45], ["Si", "3b", 0, 0, 0.5], ["Si", "6c", 0, 0, 0.1004], ["Si", "6c", 0, 0, 0.2992]], "relaxed_in": "r²SCAN", "starting_structure": "a guess, made by putting other elements into another crystal's structure, and relaxing or resizing it with learned potentials"}, "ground_state": {"method": "r²SCAN", "program": "dft", "energy_above_hull_meV_per_atom": 0, "magnetic_order": "ferromagnetic"}, "notes_on_the_results": {"notes": ["Spin–orbit coupling is added to the collinear state by second variation. In r²SCAN the spin moments within atomic spheres are V 0.22, Mn1 3.13, Mn2 3.18, Co1 1.12, Co2 1.11, Co3 1.20, Co4 1.10, Co5 1.10, Si1 −0.06, Si2 −0.06 μB. The magnetic atoms are taken to be those of Mn1, Mn2, Co1, Co2, Co3, Co4 and Co5.", "The spins lie in the plane at right angles to c. Along c they cost 0.0064 meV per magnetic atom more, so K = −0.065 MJ/m³, to within about 0.001 from the k-points and how they are summed.", "In meV per magnetic atom, the energy along a less that along c is made of −0.0033 from spin–orbit coupling in second variation with smearing, +0.0003 from removing the smearing and −0.0033 from the dipolar fields between the atoms (without a sample's shape). Half the change in each element's spin–orbit energy is V +0.0014, Mn −0.0012, Co −0.0035, Si −0.0001. That splits what two elements cause together equally between them, and would add up to the first part if second order were exact.", "Orbital moments are means over a site's atoms, projected on orthogonalised (Löwdin) atomic orbitals, in second variation, and positive where parallel to the atom's spin.", "As a magnet it has no easy axis, and so no magnetic hardness.", "The dipolar part is summed over the spin density of the run without spin–orbit coupling. It leaves out each atom's field on itself, taking an atom to be all the points that lie nearest to it. With touching spheres as the atoms, it would be −0.0034 meV per magnetic atom, in place of −0.0033.", "In its projected form, r²SCAN sees the spin density only along the direction that is being tested, so a tilt of the spins away from that direction has no exchange field.", "The finest k-mesh has 1,600 points. The directions' energies are summed on it by tetrahedra, which have no smearing but converge more slowly with the k-mesh. The density, the spin and orbital moments and the elements' shares have a Gaussian smearing of 0.1 eV. The PAW data and the cutoff, of 561 eV, are the defaults of the DFT code."]}, "run_times": {"this_property": ["r²SCAN single point (20 atoms, 200 k-points, spin-polarised): 28 s on 8 vCPUs (Intel Xeon).", "NumPy and SciPy, dipolar sum over the spin density: 8 s on 8 vCPUs (Intel Xeon).", "r²SCAN single point with force-theorem magnetic anisotropy, continued from the converged state, 2 runs (20 atoms, 200 k-points, spin-polarised): 57 s and 3.9 min (1,600-point k-mesh for the non-self-consistent bands) on 8 vCPUs (Intel Xeon).", "Together these used 44 vCPU-minutes."]}}